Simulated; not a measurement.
{"formula": "Y4IrAg3", "space_group": "R-3m", "property": "Bader charges", "method": {"name": "r²SCAN, with Bader's analysis of the density", "program": "our DFT code", "known_error": "In our tests on over 100 crystals, our DFT code's and VASP's mean charges of an element differed by 0.01 e in the median, and by about 0.3 e at most, in perchlorates, where our DFT code's match a calculation with all the electrons."}, "notes": ["Sites are numbered by element in the order of the structure's list, and are given only where an element's atoms differ by 0.05 e or more.", "A Bader charge is not an oxidation state: in a salt it's usually smaller, and in an alloy it also counts how the atoms share the space.", "Our own script averages the atoms' charges, and gives any maximum of the density on a bond between two like atoms of a non-metal or metalloid to those atoms.", "Electrons between the atoms, as in an electride, count as an atom's unless the density has a maximum there.", "The values leave out spin–orbit coupling."], "structure": {"cell": {"a": 5.056, "c": 24.624}, "sites": [["Y", "6c", 0, 0, 0.1181], ["Y", "6c", 0, 0, 0.3693], ["Ir", "3a", 0, 0, 0], ["Ag", "3b", 0, 0, 0.5], ["Ag", "6c", 0, 0, 0.2444]], "relaxed_in": "r²SCAN", "starting_structure": "a guess, made by putting other elements into another crystal's structure, and relaxing or resizing it with learned potentials"}, "values": {"mean_charges_e": {"Y": 1.62, "Ir": -2.48, "Ag": -1.33}, "charges_of_unlike_sites_e": {"Ag1": -1.37, "Ag2": -1.31}, "mean_basin_volumes_Å3": {"Y": 16.2, "Ir": 33.3, "Ag": 27.9}}, "ground_state": {"method": "r²SCAN", "program": "our DFT code", "energy_above_hull_meV_per_atom": 0, "magnetic_order": "none"}, "run_times": {"this_property": ["Our DFT code, r²SCAN single point with Bader charges (8 atoms, 500 k-points): 19 s on 4 vCPUs (AMD EPYC)."]}}